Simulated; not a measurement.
{"formula": "InNb4S8", "space_group": "P6_3/mmc", "property": "orbital make-up of the electronic states", "method": {"name": "r²SCAN, with Löwdin's projections of the states", "program": "our DFT code", "known_error": "In our tests on 61 crystals, our DFT code and VASP agreed within 0.05 eV on a centre and 1 point on a share nine times in ten, but another choice of orbitals often changes a share by 10 to 60% of itself, and typically moves a centre by 0.1 eV, or by 0.3 for an early metal's d and 0.7 for a metal's p."}, "notes": ["Our DFT code projects the states on free atoms' orbitals, made orthogonal by Löwdin's method, and our own script averages over energy, so counts and shares are approximate.", "A shell's centre is the mean energy of the middle 80% of its filled states, over all its element's atoms, and its marks are the means around their 10% and 90% points. Its count includes its share of the bonds, so a formally empty shell has one too.", "Energies are from the Fermi level, and states are counted down to −17 eV. A shell may have gaps between its marks, so its centre is a mean and needn't be a level. Weight in a distant band can pull a mark far out, and the centre too.", "Densities of states are of both spins, and are converged to about 5%, except beside narrow peaks and in dips. Those at the Fermi level are averaged over about 0.1 eV, so beside a steep edge they take in its tail.", "The rest of the states lies in shells that aren't named, such as most elements' outer s, or in no orbital, as between the atoms. Most metals' empty p shells aren't projected on, so their neighbours' counts and shares take in part of that weight.", "These states are calculated without spin–orbit coupling, which would split In 5p."], "caution": "The crystal's structure or ground state is in some doubt; see the notes after the results.", "structure": {"cell": {"a": 6.742, "c": 13.124}, "sites": [["In", "2a", 0, 0, 0], ["Nb", "2b", 0, 0, 0.25], ["Nb", "6h", 0.4934, 0.9868, 0.25], ["S", "4f", "1/3", "2/3", 0.129], ["S", "12k", 0.1692, 0.3384, 0.6325]], "relaxed_in": "r²SCAN", "starting_structure": "a guess, made by putting other elements into another crystal's structure, and relaxing or resizing it with learned potentials"}, "values": {"filled_shells": {"In 5s": {"electrons_per_atom": 1.0, "centre_eV": -7.05, "lower_mark_eV": -14.0, "upper_mark_eV": -1.2}, "In 5p": {"electrons_per_atom": 1.5, "centre_eV": null, "lower_mark_eV": null, "upper_mark_eV": -2.6}, "Nb 4d": {"electrons_per_atom": 4.1, "centre_eV": null, "lower_mark_eV": null, "upper_mark_eV": -0.4}, "S 3p": {"electrons_per_atom": 4.4, "centre_eV": -3.69, "lower_mark_eV": -5.8, "upper_mark_eV": -1.9}}, "states_at_the_fermi_level_per_eV_per_atom": 0.3, "mean_states_per_eV_per_atom_in_ranges_from_the_fermi_level": {"−1.5 to 0 eV": 0.36, "−0.3 to 0 eV": 0.38, "0 to 0.3 eV": 0.21, "0 to 1.5 eV": 0.15}, "shares_at_the_fermi_level_percent": {"Nb 4d": 74, "S 3p": 17, "In 5s": 4, "In 5p": 1, "the rest": 5}, "states_at_the_fermi_level_per_eV_per_atom_of_its_element": {"In 5s": 0.15, "In 5p": 0.035, "Nb 4d": 0.73, "S 3p": 0.083}}, "ground_state": {"method": "r²SCAN", "program": "our DFT code", "energy_above_hull_meV_per_atom": 0, "magnetic_order": "none"}, "notes_on_the_results": {"notes": ["Part of In 5p lies far down, among the s bands, which pull its lower mark down to −13.9 eV, and can pull its centre too, which comes out at −7.57 eV, so neither is given as a value.", "Part of Nb 4d lies far down, among the s bands, which pull its lower mark down to −9.0 eV, and can pull its centre too, which comes out at −3.04 eV, so neither is given as a value.", "Within 1.5 eV of the Fermi level the density of states, per eV and atom and averaged over about 0.1 eV, is highest (0.98) at −0.65 eV. It stays above half of that from −0.83 to −0.28 eV. Unaveraged, it is under 0.002, as in a gap or a very light band, from about −1.42 to −0.92 eV.", "The remaining notes are on the crystal's structure and ground state.", "Learned potentials relaxed some other structures of this formula and put them higher, and DFT didn't calculate them, so one may still be lower."]}, "run_times": {"this_property": ["Our DFT code, r²SCAN single point with density of states (26 atoms, 108 k-points, 605-point k-mesh for the density of states): 30 s on 16 vCPUs (AMD EPYC)."]}}